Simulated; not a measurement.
{"series": "On Co(0001) with an adatom, one Co atom takes 2 Cl and then one CO after another", "what_changes": "their number", "about": "These values are gathered from the members' own records, and the series may have further members that aren't given here. A pair of members is compared in the methods that have both. The methods disagree on it if two put it in opposite orders, each by more than any stated margin, and it's otherwise too close to tell if one is within that margin. Signs are counted likewise. A percentage is null where the mean size is within the margin. Agreement between methods doesn't show that they're right.", "quantities": [{"quantity": "the energy to take up the last ligand, in eV", "methods_and_checks": ["A model of a step in thermal atomic layer etching. Materials and reagents are varied systematically, so this pair needn't be a known or workable etch. Each value is the energy of its equation's right side less the left, so a large positive one is a very unfavourable step. What isn't in square brackets is a gas. Each gas is the one written molecule, though some would condense or form dimers, as those of Al and Ga do strongly. Plane-wave PAW DFT, with no zero-point terms. Learned potentials proposed the structures, r²SCAN+rVV10 converged them, and any other method is a single point on those. RPBE has no dispersion term, so can put a state that dispersion binds, as it does a large adsorbed molecule, far too high. This sort of step hasn't been checked against measurements on surfaces."], "members": [{"member": "1", "note": "[Co with 2 Cl] + CO → [Co with 2 Cl and 1 CO]. No carbonyl was checked against measurements, and these methods may all bind CO far too strongly. The hybrids bind two CO to gaseous CoCl₂, NiCl₂ and CuCl 24 to 59% more weakly than r²SCAN+rVV10 does. By a learned potential, the surface with 2 Cl and 1 CO on its Co atom is metastable by about 0.2 eV.", "r²SCAN+rVV10": -1.7, "rev-vdW-DF2": -1.64, "RPBE": -0.98}, {"member": "2", "note": "[Co with 2 Cl and 1 CO] + CO → [Co with 2 Cl and 2 CO]. No carbonyl was checked against measurements, and these methods may all bind CO far too strongly. The hybrids bind two CO to gaseous CoCl₂, NiCl₂ and CuCl 24 to 59% more weakly than r²SCAN+rVV10 does. By a learned potential, the surface with 2 Cl and 2 CO on its Co atom is metastable by about 1.2 eV.", "r²SCAN+rVV10": -1.43, "rev-vdW-DF2": -1.34, "RPBE": -0.87}], "agreement": {"margin": 0.03, "rev-vdW-DF2 against r²SCAN+rVV10": {"on_each_member's_sign": {"agree": 2, "disagree": 0}, "on_each_pair's_order": {"agree": 1, "disagree": 0}, "mean_difference": 0.075, "mean_absolute_difference_as_percent_of_the_mean_size": 4.8, "mean_absolute_difference_in_changes_between_members_as_percent_of_their_mean_size": 11.1}, "RPBE against r²SCAN+rVV10": {"on_each_member's_sign": {"agree": 2, "disagree": 0}, "on_each_pair's_order": {"agree": 1, "disagree": 0}, "mean_difference": 0.64, "mean_absolute_difference_as_percent_of_the_mean_size": 40.9, "mean_absolute_difference_in_changes_between_members_as_percent_of_their_mean_size": 59.3}}}, {"quantity": "the energy for the atom to leave with its ligands, in eV", "methods_and_checks": ["A model of a step in thermal atomic layer etching. Materials and reagents are varied systematically, so this pair needn't be a known or workable etch. Each value is the energy of its equation's right side less the left, so a large positive one is a very unfavourable step. What isn't in square brackets is a gas. Each gas is the one written molecule, though some would condense or form dimers, as those of Al and Ga do strongly. Plane-wave PAW DFT, with no zero-point terms. Learned potentials proposed the structures, r²SCAN+rVV10 converged them, and any other method is a single point on those. RPBE has no dispersion term, so can put a state that dispersion binds, as it does a large adsorbed molecule, far too high. This sort of step hasn't been checked against measurements on surfaces."], "members": [{"member": "1", "note": "[Co with 2 Cl and 1 CO] → [flat surface] + CoCl₂(CO). No carbonyl was checked against measurements, and these methods may all bind CO far too strongly. The hybrids bind two CO to gaseous CoCl₂, NiCl₂ and CuCl 24 to 59% more weakly than r²SCAN+rVV10 does. In r²SCAN+rVV10 another spin of CoCl₂(CO) lies within 0.3 eV, which the other methods didn't calculate and may prefer. By a learned potential, the surface with 2 Cl and 1 CO on its Co atom is metastable by about 0.2 eV.", "r²SCAN+rVV10": 4.26, "rev-vdW-DF2": 3.61, "RPBE": 1.95}, {"member": "2", "note": "[Co with 2 Cl and 2 CO] → [flat surface] + CoCl₂(CO)₂. No carbonyl was checked against measurements, and these methods may all bind CO far too strongly. The hybrids bind two CO to gaseous CoCl₂, NiCl₂ and CuCl 24 to 59% more weakly than r²SCAN+rVV10 does. In r²SCAN+rVV10 another spin of CoCl₂(CO)₂ lies within 0.3 eV, which the other methods didn't calculate and may prefer. By a learned potential, the surface with 2 Cl and 2 CO on its Co atom is metastable by about 1.2 eV.", "r²SCAN+rVV10": 4.52, "rev-vdW-DF2": 3.82, "RPBE": 1.98}], "agreement": {"margin": 0.03, "all methods but RPBE": {"on_each_member's_sign": {"agree": 2, "disagree": 0}, "on_each_pair's_order": {"agree": 1, "disagree": 0}}, "all methods": {"on_each_member's_sign": {"agree": 2, "disagree": 0}, "on_each_pair's_order": {"agree": 0, "disagree": 0, "too_close_to_tell": 1}}, "rev-vdW-DF2 against r²SCAN+rVV10": {"on_each_member's_sign": {"agree": 2, "disagree": 0}, "on_each_pair's_order": {"agree": 1, "disagree": 0}, "mean_difference": -0.675, "mean_absolute_difference_as_percent_of_the_mean_size": 15.4, "mean_absolute_difference_in_changes_between_members_as_percent_of_their_mean_size": 19.2}, "RPBE against r²SCAN+rVV10": {"on_each_member's_sign": {"agree": 2, "disagree": 0}, "on_each_pair's_order": {"agree": 0, "disagree": 0, "too_close_to_tell": 1}, "mean_difference": -2.42, "mean_absolute_difference_as_percent_of_the_mean_size": 55.2, "mean_absolute_difference_in_changes_between_members_as_percent_of_their_mean_size": 88.5}}}, {"quantity": "the energy of the whole removal from this site, in eV", "methods_and_checks": ["A model of a step in thermal atomic layer etching. Materials and reagents are varied systematically, so this pair needn't be a known or workable etch. Each value is the energy of its equation's right side less the left, so a large positive one is a very unfavourable step. What isn't in square brackets is a gas. Each gas is the one written molecule, though some would condense or form dimers, as those of Al and Ga do strongly. Plane-wave PAW DFT, with no zero-point terms. Learned potentials proposed the structures, r²SCAN+rVV10 converged them, and any other method is a single point on those. RPBE has no dispersion term, so can put a state that dispersion binds, as it does a large adsorbed molecule, far too high. This sort of step hasn't been checked against measurements on surfaces."], "members": [{"member": "1", "note": "[surface] + 2 HCl + CO → [flat surface] + CoCl₂(CO) + H₂. No carbonyl was checked against measurements, and these methods may all bind CO far too strongly. The hybrids bind two CO to gaseous CoCl₂, NiCl₂ and CuCl 24 to 59% more weakly than r²SCAN+rVV10 does. In r²SCAN+rVV10 another spin of CoCl₂(CO) lies within 0.3 eV, which the other methods didn't calculate and may prefer.", "r²SCAN+rVV10": -0.73, "rev-vdW-DF2": -0.78, "RPBE": -0.75}, {"member": "2", "note": "[surface] + 2 HCl + 2 CO → [flat surface] + CoCl₂(CO)₂ + H₂. No carbonyl was checked against measurements, and these methods may all bind CO far too strongly. The hybrids bind two CO to gaseous CoCl₂, NiCl₂ and CuCl 24 to 59% more weakly than r²SCAN+rVV10 does. In r²SCAN+rVV10 another spin of CoCl₂(CO)₂ lies within 0.3 eV, which the other methods didn't calculate and may prefer.", "r²SCAN+rVV10": -1.9, "rev-vdW-DF2": -1.91, "RPBE": -1.6}], "agreement": {"margin": 0.03, "all methods but RPBE": {"on_each_member's_sign": {"agree": 2, "disagree": 0}, "on_each_pair's_order": {"agree": 1, "disagree": 0}}, "all methods": {"on_each_member's_sign": {"agree": 2, "disagree": 0}, "on_each_pair's_order": {"agree": 1, "disagree": 0}}, "rev-vdW-DF2 against r²SCAN+rVV10": {"on_each_member's_sign": {"agree": 2, "disagree": 0}, "on_each_pair's_order": {"agree": 1, "disagree": 0}, "mean_difference": -0.03, "mean_absolute_difference_as_percent_of_the_mean_size": 2.3, "mean_absolute_difference_in_changes_between_members_as_percent_of_their_mean_size": 3.4}, "RPBE against r²SCAN+rVV10": {"on_each_member's_sign": {"agree": 2, "disagree": 0}, "on_each_pair's_order": {"agree": 1, "disagree": 0}, "mean_difference": 0.14, "mean_absolute_difference_as_percent_of_the_mean_size": 12.2, "mean_absolute_difference_in_changes_between_members_as_percent_of_their_mean_size": 27.4}}}, {"quantity": "the energy of the whole removal from the bulk crystal, in eV", "methods_and_checks": ["A model of a step in thermal atomic layer etching. Materials and reagents are varied systematically, so this pair needn't be a known or workable etch. Each value is the energy of its equation's right side less the left, so a large positive one is a very unfavourable step. What isn't in square brackets is a gas. Each gas is the one written molecule, though some would condense or form dimers, as those of Al and Ga do strongly. Plane-wave PAW DFT, with no zero-point terms. Learned potentials proposed the structures, r²SCAN+rVV10 converged them, and any other method is a single point on those. RPBE has no dispersion term, so can put a state that dispersion binds, as it does a large adsorbed molecule, far too high. This sort of step hasn't been checked against measurements on surfaces."], "members": [{"member": "1", "note": "[Co's share of the crystal] + 2 HCl + CO → CoCl₂(CO) + H₂. No carbonyl was checked against measurements, and these methods may all bind CO far too strongly. The hybrids bind two CO to gaseous CoCl₂, NiCl₂ and CuCl 24 to 59% more weakly than r²SCAN+rVV10 does. In r²SCAN+rVV10 another spin of CoCl₂(CO) lies within 0.3 eV, which the other methods didn't calculate and may prefer.", "r²SCAN+rVV10": 0.12, "rev-vdW-DF2": 0.3, "RPBE": 0.09}, {"member": "2", "note": "[Co's share of the crystal] + 2 HCl + 2 CO → CoCl₂(CO)₂ + H₂. No carbonyl was checked against measurements, and these methods may all bind CO far too strongly. The hybrids bind two CO to gaseous CoCl₂, NiCl₂ and CuCl 24 to 59% more weakly than r²SCAN+rVV10 does. In r²SCAN+rVV10 another spin of CoCl₂(CO)₂ lies within 0.3 eV, which the other methods didn't calculate and may prefer.", "r²SCAN+rVV10": -1.05, "rev-vdW-DF2": -0.84, "RPBE": -0.75}], "agreement": {"margin": 0.03, "all methods but RPBE": {"on_each_member's_sign": {"agree": 2, "disagree": 0}, "on_each_pair's_order": {"agree": 1, "disagree": 0}}, "all methods": {"on_each_member's_sign": {"agree": 2, "disagree": 0}, "on_each_pair's_order": {"agree": 1, "disagree": 0}}, "rev-vdW-DF2 against r²SCAN+rVV10": {"on_each_member's_sign": {"agree": 2, "disagree": 0}, "on_each_pair's_order": {"agree": 1, "disagree": 0}, "mean_difference": 0.195, "mean_absolute_difference_as_percent_of_the_mean_size": 33.3, "mean_absolute_difference_in_changes_between_members_as_percent_of_their_mean_size": 2.6}, "RPBE against r²SCAN+rVV10": {"on_each_member's_sign": {"agree": 2, "disagree": 0}, "on_each_pair's_order": {"agree": 1, "disagree": 0}, "mean_difference": 0.135, "mean_absolute_difference_as_percent_of_the_mean_size": 28.2, "mean_absolute_difference_in_changes_between_members_as_percent_of_their_mean_size": 28.2}}}]}